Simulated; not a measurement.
{"material": "P4/mmm TiAlN₂(001) [rock salt (100)] on R-3m AgScO₂(01-12)", "family": "metals on semiconductors and insulators", "design": {"substrate": "AgScO2", "film": "TiAlN2", "fit": 1}, "method": "One abrupt interface between two stoichiometric slabs in vacuum, at 0 K, with the film strained to the substrate. Indices are on the axes of each space group's standard setting. Each crystal was relaxed beforehand in r²SCAN+rVV10 in VASP. The learned potential PET-MAD ranked its faces and endings, and with D3 chose the arrangement, and but for magnetic metals and some other magnets set the film's thinning and inner displacements and each slab's far face, which DFT holds as they are. r²SCAN+rVV10 in our DFT code (PAW, 480 eV, dipole correction) relaxed up to 6 Å on each side of the interface, and the same atoms of each slab alone, for up to three pairs of endings. The values are those of the pair with the highest work of separation less the cost of its two cuts, which is the potential's less what the bare slabs gain in DFT. Band edges are those of the unstrained bulk crystals in HSE06, plus any spin–orbit shift from r²SCAN in VASP, lined up by the atoms' potentials in each slab's middle, and followed to the interface along any field there.", "check_against_measurements": {"summary": "The barriers were compared with published measurements on 249 pairs, whatever face was measured and with a pair's two barriers related by its measured gap, and were 0.45 eV off for electrons and 0.53 for holes (root mean square), with the largest misses on wide gaps. Their differences between two substrates under one metal beat predicting none, though for electrons only narrowly without the gaps of over 5 eV, but those between two metals on one substrate didn't: they were 0.44 eV off against 0.38, though 70% of those measured at 0.2 eV or more had the right sign. The works were compared with those of 62 pairs, mostly from liquid drops on ceramics or glass and then raised by 28% (the median by which the solid metals' calculated surface energies exceed their liquids' measured surface tensions), and were 0.76 J/m² too high on average, most of all on nitrides, SiC and diamond, and their differences were worse than predicting none (1.04 against 0.54 J/m²). The dipole is unchecked. Where two metals' barriers were calculated to differ by 0.65 eV or more, the measured difference was typically a third of that, so a ranking of metals is the calculation's, and may not hold in real contacts. The 25 electron barriers that were calculated at 0.6 eV or less, with 1.5 eV or more for holes, were 0.5 eV too low on average. About a fifth of the library was added after this comparison: most of its magnets, ordered alloys and semimetals, every crystal of over 24 atoms, and those with Pr, Nd or a noble gas. Eleven electron barriers with those metals, seven of them Cr's, were then 0.77 eV off, or 0.43 without Cr on BN, which was 2.2 eV too low. Three more were stopped unfinished.", "properties": {"electron barrier": {"bar": "missed, with an error in a change of substrate of 0.63 eV, against a bar of 0.40 and 1.31 for predicting no change", "least_change_taken_as_resolved": "0.65 eV"}, "hole barrier": {"bar": "missed, with an error in a change of substrate of 0.80 eV, against a bar of 0.40 and 1.71 for predicting no change", "least_change_taken_as_resolved": "0.8 eV"}}, "failed": {"a barrier's change between two metals on one substrate": "an error of 0.44 eV, against a bar of 0.40 and 0.38 for predicting no change", "work of separation": "an error in a change of 1.04 J/m², against a bar of 0.45 and 0.54 for predicting no change"}}, "known_limit": "Against measurements of liquid metals on crystals with a gap, this method's works of separation did worse than predicting no change. They are those of ideal, clean faces, and can be many times the measured ones, above all on diamond, SiC and nitrides. Our DFT code often warns that a k-mesh, which is shifted off Γ, lacks the crystal's symmetry. For 107 bulk crystals with that warning, the HSE06 gaps were within 0.1 eV of VASP's. Its effect on the slabs is untested.", "warnings": ["Under this face, TiAlN₂'s ordered cell has planes with unlike shares of Al and Ti, where a random alloy's are alike. So its bare levels and the values belong to this ordering and ending, and needn't be the alloy's.", "TiAlN₂ is a small ordered cell, which stands for a crystal whose mixed atoms are usually disordered.", "Nothing tests how far the two crystals would react in time, or whether this interface could be grown. Other faces, endings or oxygen contents can give very different values."], "caution": "Some of these results are doubtful; see the notes after them.", "substrate": {"formula": "AgScO2", "space_group": "R-3m", "lattice_lengths_A": [3.199, 3.199, 18.572], "face": "(01-12)", "cells_in_the_ending": 1, "outer_planes_before_relaxing": "O, AgSc at 0.6 Å, O at 1.2 Å, O at 2.7 Å", "on_the_relaxed_bare_face": "each element's outermost atom lies at a depth of 0.0 Å for O, 0.6 Å for Sc and 0.6 Å for Ag", "hse06_gap_eV": 3.52, "r2scan_rvv10_gap_without_spin_orbit_coupling_eV": 2.52, "spin_orbit_coupling_included": true, "bare_ionisation_energy_eV": 6.1, "bare_electron_affinity_eV": 2.58}, "film": {"formula": "TiAlN2", "space_group": "P4/mmm", "lattice_lengths_A": [2.923, 2.923, 4.207], "face": "(001)", "cells_in_the_ending": 1, "outer_planes_before_relaxing": "TiN, AlN at 2.1 Å", "on_the_relaxed_bare_face": "each element's outermost atom lies at a depth of 0.0 Å for N, 0.1 Å for Ti and 2.1 Å for Al", "note": "The lattice lengths are the unstrained crystal's, and the bare levels the strained film's.", "bare_work_function_eV": 1.6}, "fit": "5 cells of TiAlN₂(001) on 2 of AgScO₂(01-12), with [2-10] along [2-1-10], in 41.3 Å² and 116 atoms; the film is strained by −1.2% and −2.1% in the plane and +1.6% along its normal", "values": {"electron_barrier_eV": 0.71, "hole_barrier_eV": 2.81, "work_of_separation_J_per_m2": 1.71, "shortest_distance_across_A": 1.81, "interface_dipole_eV": -1.69}, "standard_errors": {"work_of_separation_J_per_m2": 0.06, "electron_barrier_eV": 0.12, "hole_barrier_eV": 0.12, "interface_dipole_eV": 0.31, "shortest_distance_across_A": 0.03}, "definitions": {"electron_barrier_eV": "The substrate's conduction edge less the Fermi level.", "hole_barrier_eV": "The Fermi level less the substrate's valence edge.", "work_of_separation_J_per_m2": "The energy to part the interface into two relaxed slabs, with the film still strained.", "shortest_distance_across_A": "The shortest distance between an atom of the substrate and one of the film.", "interface_dipole_eV": "How far joining raises the film's levels against the substrate's, from where a common vacuum level puts them.", "standard_errors": "Rough allowances for tied endings, a field in a slab, charge in r²SCAN's bands or a semimetal's gap on the k-mesh. They aren't statistical, and leave out the method's own error."}, "search": ["the learned potential PET-MAD, with D3's dispersion, relaxed 32 placings of 2 pairs of endings, and has a work of separation of 1.72 J/m² for this one", "AgScO₂ ends, before relaxing and in one cell of its face, in O, AgSc at 0.6 Å, O at 1.2 Å, O at 2.7 Å", "TiAlN₂ ends, before relaxing and in one cell of its face, in TiN, AlN at 2.1 Å", "TiAlN₂'s indices are on its ordered cell's axes, and its (001) is the (100) face of its parent rock salt"], "other_endings": ["in the same DFT with TiAlN₂ ending in AlN, TiN at 2.1 Å, which ranks 0.12 J/m² behind: electron barrier 0.96 eV, hole barrier 2.57 eV, dipole −1.07 eV and work of separation 1.59 J/m², with a bare work function of 2.46 eV for TiAlN₂ and Al–O nearest across (its joined cell's furthest atom, of O, moved 1.35 Å; less sure, for a rearranged joined cell and the start of a reaction or of mixing)", "another pair of endings ties with the first, in this ranking or in the potential's alone, so its values could have come first"], "bonding": "shortest distance across 1.81 Å (Ti–O, the film's atom first); contacts within 1.17 times their covalent radii and 0.7 Å of both atoms' shortest: Ti–O 4.8 per nm² at 1.81–1.88 Å, Ti–Ag 2.4 per nm² at 3.08 Å, Ti–Sc 2.4 per nm² at 3.69 Å", "structure": {"cell_A": [[6.399, 0.0, 0.0], [0.0, 6.46, 0.0], [0.0, 0.0, 43.2]], "symbols": "O Ag Sc O O Ag Sc O O Ag Sc O O Ag Sc O O Ag Sc O O Ag Sc O O Ag Sc O O Ag Sc O O Ag Sc O O Ag Sc O O Ag Sc O O Ag Sc O O Ag Sc O O Ag Sc O Al N Ti N Al N Ti N Al N Ti N Al N Ti N Al N Ti N Al N Ti N Al N Ti N Al N Ti N Al N Ti N Al N Ti N Al N Ti N Al N Ti N Al N Ti N Al N Ti N Al N Ti N", "substrate_atoms": 56, "positions_from_the_learned_potential_A": [[3.2, 3.62, 6.69], [3.2, 1.65, 7.27], [1.6, 4.68, 7.28], [3.2, 6.08, 7.71], [1.6, 4.47, 9.29], [1.6, 2.49, 9.87], [3.2, 5.76, 9.8], [1.6, 0.5, 10.41], [3.2, 5.27, 11.87], [3.2, 3.29, 12.46], [1.6, 0.06, 12.46], [3.2, 1.31, 13.05], [1.6, 6.06, 14.52], [1.6, 4.08, 15.12], [3.2, 0.85, 15.12], [1.6, 2.1, 15.71], [0.0, 0.4, 17.18], [3.2, 4.88, 17.77], [1.6, 1.65, 17.77], [3.2, 2.9, 18.36], [1.61, 1.24, 19.88], [1.6, 5.71, 20.43], [3.2, 2.48, 20.37], [1.6, 3.72, 21.05], [6.36, 2.07, 22.48], [0.03, 6.43, 22.99], [1.59, 3.27, 22.99], [3.1, 4.59, 23.72], [6.4, 3.62, 6.69], [6.4, 1.65, 7.27], [4.8, 4.68, 7.28], [0.0, 6.08, 7.71], [4.8, 4.47, 9.29], [4.8, 2.49, 9.87], [6.4, 5.76, 9.8], [4.8, 0.5, 10.41], [6.4, 5.27, 11.87], [6.4, 3.29, 12.46], [4.8, 0.06, 12.46], [6.4, 1.31, 13.05], [4.8, 6.06, 14.52], [4.8, 4.08, 15.12], [6.4, 0.85, 15.12], [4.8, 2.1, 15.71], [3.2, 0.4, 17.18], [6.4, 4.88, 17.77], [4.8, 1.65, 17.77], [6.4, 2.9, 18.36], [4.79, 1.26, 19.87], [4.82, 5.74, 20.42], [0.0, 2.45, 20.38], [4.8, 3.76, 20.99], [3.25, 2.13, 22.56], [3.21, 0.07, 22.92], [4.81, 3.43, 22.93], [0.02, 4.31, 23.86], [4.65, 4.36, 36.42], [4.01, 2.42, 36.51], [4.01, 2.42, 34.32], [4.65, 4.36, 34.32], [4.65, 4.36, 32.21], [4.01, 2.42, 32.21], [4.01, 2.42, 30.11], [4.65, 4.36, 30.11], [4.64, 4.36, 28.0], [3.99, 2.4, 28.01], [4.0, 2.4, 26.02], [4.64, 4.36, 26.06], [5.93, 1.77, 36.42], [5.29, 6.29, 36.51], [5.29, 6.29, 34.32], [5.93, 1.77, 34.32], [5.93, 1.77, 32.21], [5.29, 6.29, 32.21], [5.29, 6.3, 30.11], [5.93, 1.77, 30.11], [5.95, 1.79, 28.0], [5.3, 6.31, 28.01], [5.3, 6.3, 25.98], [5.92, 1.78, 25.94], [2.09, 3.07, 36.42], [1.45, 1.13, 36.51], [1.45, 1.13, 34.32], [2.09, 3.06, 34.32], [2.09, 3.06, 32.21], [1.45, 1.13, 32.21], [1.45, 1.13, 30.11], [2.09, 3.07, 30.12], [2.08, 3.1, 27.97], [1.46, 1.14, 28.0], [1.44, 1.11, 25.97], [2.08, 3.05, 25.87], [3.37, 0.48, 36.42], [2.73, 5.0, 36.51], [2.73, 5.0, 34.32], [3.37, 0.48, 34.32], [3.37, 0.48, 32.21], [2.73, 5.0, 32.21], [2.73, 5.0, 30.11], [3.37, 0.48, 30.11], [3.36, 0.44, 27.99], [2.73, 4.99, 28.02], [2.76, 4.98, 25.66], [3.37, 0.47, 25.94], [0.81, 5.65, 36.42], [0.17, 3.71, 36.51], [0.17, 3.71, 34.32], [0.81, 5.65, 34.32], [0.81, 5.65, 32.21], [0.17, 3.71, 32.21], [0.18, 3.71, 30.11], [0.81, 5.65, 30.12], [0.84, 5.62, 27.99], [0.18, 3.7, 28.01], [0.15, 3.75, 25.8], [0.85, 5.65, 26.03]], "relaxed_positions_A": [[3.2, 3.62, 6.69], [3.2, 1.65, 7.27], [1.6, 4.68, 7.28], [3.2, 6.08, 7.71], [1.6, 4.47, 9.29], [1.6, 2.49, 9.87], [3.2, 5.76, 9.8], [1.6, 0.5, 10.41], [3.2, 5.27, 11.87], [3.2, 3.29, 12.46], [1.6, 0.06, 12.46], [3.2, 1.31, 13.05], [1.6, 6.06, 14.52], [1.6, 4.08, 15.12], [3.2, 0.85, 15.12], [1.6, 2.1, 15.71], [0.0, 0.4, 17.18], [3.2, 4.88, 17.77], [1.6, 1.65, 17.77], [3.2, 2.9, 18.36], [1.6, 1.24, 19.85], [1.58, 5.75, 20.55], [3.21, 2.45, 20.42], [1.62, 3.74, 21.03], [6.34, 2.12, 22.37], [-0.28, 6.41, 23.17], [1.57, 3.2, 22.98], [2.99, 4.39, 24.0], [6.4, 3.62, 6.69], [6.4, 1.65, 7.27], [4.8, 4.68, 7.28], [0.0, 6.08, 7.71], [4.8, 4.47, 9.29], [4.8, 2.49, 9.87], [6.4, 5.76, 9.8], [4.8, 0.5, 10.41], [6.4, 5.27, 11.87], [6.4, 3.29, 12.46], [4.8, 0.06, 12.46], [6.4, 1.31, 13.05], [4.8, 6.06, 14.52], [4.8, 4.08, 15.12], [6.4, 0.85, 15.12], [4.8, 2.1, 15.71], [3.2, 0.4, 17.18], [6.4, 4.88, 17.77], [4.8, 1.65, 17.77], [6.4, 2.9, 18.36], [4.79, 1.25, 19.82], [4.82, 5.78, 20.57], [-0.01, 2.48, 20.4], [4.77, 3.74, 20.98], [3.24, 2.12, 22.56], [3.38, -0.01, 23.1], [4.81, 3.45, 22.98], [0.02, 3.68, 24.26], [4.66, 4.07, 36.77], [4.02, 2.12, 36.86], [4.02, 2.12, 34.67], [4.66, 4.06, 34.67], [4.66, 4.06, 32.56], [4.02, 2.12, 32.56], [4.02, 2.12, 30.42], [4.66, 4.06, 30.45], [4.66, 4.09, 28.29], [4.01, 2.1, 28.33], [4.02, 2.09, 26.32], [4.65, 4.06, 26.34], [5.94, 1.48, 36.77], [5.3, 6.0, 36.86], [5.3, 6.0, 34.67], [5.94, 1.48, 34.67], [5.94, 1.48, 32.56], [5.3, 6.0, 32.56], [5.31, 6.0, 30.43], [5.94, 1.48, 30.45], [5.95, 1.48, 28.31], [5.31, 6.01, 28.31], [5.32, 6.01, 26.12], [5.94, 1.47, 26.29], [2.1, 2.77, 36.77], [1.46, 0.83, 36.86], [1.46, 0.83, 34.67], [2.1, 2.77, 34.67], [2.1, 2.77, 32.56], [1.46, 0.83, 32.56], [1.47, 0.83, 30.42], [2.1, 2.77, 30.46], [2.09, 2.82, 28.28], [1.47, 0.83, 28.31], [1.46, 0.81, 26.26], [2.1, 2.76, 26.24], [3.38, 0.19, 36.77], [2.74, 4.71, 36.86], [2.74, 4.71, 34.67], [3.38, 0.19, 34.67], [3.38, 0.19, 32.56], [2.74, 4.71, 32.56], [2.74, 4.71, 30.44], [3.39, 0.18, 30.45], [3.38, 0.13, 28.29], [2.75, 4.7, 28.34], [2.78, 4.68, 25.85], [3.39, 0.17, 26.2], [0.82, 5.36, 36.77], [0.18, 3.42, 36.86], [0.18, 3.42, 34.67], [0.82, 5.35, 34.67], [0.82, 5.35, 32.56], [0.19, 3.42, 32.56], [0.19, 3.42, 30.44], [0.83, 5.36, 30.45], [0.84, 5.31, 28.28], [0.18, 3.41, 28.34], [0.17, 3.42, 26.04], [0.87, 5.34, 26.31]], "largest_force_eV_per_A": 0.031}, "notes_on_the_results": {"warnings": ["The crystals have begun to react or mix, and the values include that. These atoms have lost at least half of their shortest bonds to their own crystal, and are bonded to the other: 1 Ag of AgScO₂ (from O to Ti)."]}, "run_times": ["structure search with the learned potential PET-MAD and D3 (116 atoms): 131 s on 16 vCPUs (AMD EPYC).", "r²SCAN+rVV10 potentials and edges of a bulk crystal in our DFT code (4 atoms): 5 s on 16 vCPUs (AMD EPYC).", "HSE06 band edges of a bulk crystal in our DFT code (4 atoms): 9 s on 16 vCPUs (AMD EPYC).", "r²SCAN+rVV10 relaxation of a slab in our DFT code, 6 runs (56 to 116 atoms): 102 to 2,934 s each on 16 vCPUs (Intel Xeon).", "r²SCAN+rVV10 single point of a slab in our DFT code, 5 runs (56 to 116 atoms): 70 to 317 s each on 16 vCPUs (Intel Xeon)."]}